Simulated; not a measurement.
{"formula": "Ba3CuPtO6", "space_group": "C2/c", "property": "phonon spectrum", "method": {"name": "harmonic phonons by finite displacements in r²SCAN", "program": "The DFT code for the forces and phonopy 4.13 for the interpolation, with our own scripts for the force constants and sums", "known_error": "In our tests of r²SCAN on magnetic insulators, mostly with a U, the highest optical frequency at Γ, without any longitudinal shift, was typically 1% from the measured one and at worst 35% (17 crystals), and the entropy, which lacks the spins' part, up to 22% too low (4)."}, "notes": ["The force constants are from frozen waves at 6 distinct wavevectors, on a superlattice that is at least 13 Å across.", "The LO–TO splitting is from Born charges and ε∞ found by perturbation theory with PBEsol+U, on the crystal as relaxed in PBEsol+U, with a U of 7 eV on Cu, so the longitudinal modes and the highest frequency are less sure than the rest.", "The sums over the modes are given whether or not the crystal survives to each temperature, and leave out anharmonicity, thermal expansion and the spins' part.", "An instability between the calculated wavevectors could be missed, as could a weak one to a uniform strain.", "The Debye temperature is that of a Debye spectrum with the same mean frequency, and can lie far from the usual one, which rests on the sound waves.", "The dispersion's lines are in the reciprocal axes of the conventional cell, and run from Γ up to the wave that doubles the primitive cell. A point with * is interpolated, which is least sure for the lowest branches, and can make a real mode imaginary. At ζ = 0 the longitudinal modes have their shift for that direction.", "Wavevectors q are in the reciprocal axes of the conventional cell.", "The values leave out spin–orbit coupling.", "The remaining notes are on the crystal's structure and ground state.", "r²SCAN can choose the wrong magnetic order, or give one to a crystal that really has none."], "caution": "The crystal's structure or ground state is in some doubt; see the notes after the results.", "structure": {"cell": {"a": 9.676, "b": 10.235, "c": 6.987, "beta": 93.34}, "sites": [["Ba", "4e", 0, 0.1, 0.25], ["Ba", "8f", 0.1822, 0.4246, 0.3781], ["Cu", "4e", 0, 0.6967, 0.25], ["Pt", "4c", 0.25, 0.25, 0], ["O", "8f", 0.0586, 0.3301, 0.0255], ["O", "8f", 0.1495, 0.0791, 0.9257], ["O", "8f", 0.2041, 0.312, 0.7251]], "relaxed_in": "r²SCAN", "starting_structure": "a guess, made by putting other elements into another crystal's structure, and relaxing or resizing it with learned potentials"}, "values": {"has_imaginary_modes": false, "highest_frequency_cm-1": 596, "optical_frequencies_at_gamma_cm-1": [81, 82, 82, 84, 87, 89, 95, 99, 105, 110, 115, 115, 124, 127, 128, 132, 133, 141, 143, 148, 150, 156, 157, 174, 181, 185, 195, 204, 232, 251, 256, 273, 281, 294, 294, 316, 324, 327, 332, 337, 340, 358, 360, 366, 370, 373, 406, 428, 438, 460, 475, 478, 494, 501, 506, 531, 537, 539, 545, 553, 565, 578, 589], "frequencies_at_zone_boundary_cm-1": {"q = (1/2, 1/2, 0)": [48, 56, 61, 64, 82, 84, 89, 90, 97, 99, 102, 102, 108, 110, 114, 115, 115, 123, 131, 140, 141, 146, 151, 156, 158, 159, 166, 168, 194, 196, 212, 213, 258, 264, 288, 289, 295, 295, 308, 310, 323, 326, 342, 346, 358, 359, 363, 371, 394, 395, 431, 433, 479, 481, 489, 496, 500, 515, 533, 537, 550, 556, 567, 575, 584, 587], "q = (1/2, 1/2, 1/2)": [54, 67, 68, 74, 76, 78, 81, 87, 88, 94, 98, 107, 111, 111, 116, 123, 130, 130, 134, 138, 140, 144, 150, 152, 154, 156, 174, 174, 186, 190, 203, 237, 248, 255, 260, 289, 293, 294, 323, 324, 325, 331, 341, 350, 352, 352, 352, 370, 385, 410, 443, 447, 464, 474, 484, 491, 505, 515, 536, 542, 557, 557, 567, 569, 578, 595], "q = (1, 0, 0)": [55, 61, 76, 77, 77, 79, 87, 88, 92, 92, 99, 105, 110, 110, 114, 119, 122, 130, 130, 139, 141, 142, 150, 153, 156, 161, 168, 174, 185, 187, 200, 245, 247, 252, 273, 289, 293, 296, 322, 323, 327, 330, 340, 340, 350, 365, 365, 371, 377, 404, 435, 438, 466, 480, 482, 490, 503, 530, 538, 540, 541, 563, 566, 569, 582, 592], "q = (0, 0, 1/2)": [57, 57, 66, 66, 80, 80, 86, 86, 98, 98, 102, 102, 107, 107, 112, 112, 121, 121, 130, 130, 146, 146, 155, 155, 161, 161, 169, 169, 199, 199, 212, 212, 261, 261, 287, 287, 289, 289, 306, 306, 327, 327, 352, 352, 356, 356, 364, 364, 397, 397, 436, 436, 478, 478, 491, 491, 515, 515, 533, 533, 549, 549, 570, 570, 585, 585], "q = (1, 0, 1/2)": [76, 76, 78, 78, 80, 80, 93, 93, 100, 100, 102, 102, 107, 107, 112, 112, 126, 126, 136, 136, 141, 141, 147, 147, 152, 152, 167, 167, 188, 188, 212, 212, 262, 262, 281, 281, 294, 294, 314, 314, 326, 326, 342, 342, 349, 349, 366, 366, 397, 397, 433, 433, 478, 478, 508, 508, 513, 513, 533, 533, 556, 556, 564, 564, 588, 588]}, "dispersion_cm-1": {"(ζ, 0, 0)": {"ζ = 0": [0, 0, 0, 82, 82, 82, 86, 87, 89, 95, 99, 109, 115, 115, 116, 124, 127, 128, 132, 133, 143, 148, 150, 154, 156, 157, 174, 181, 185, 195, 204, 232, 251, 262, 273, 281, 294, 294, 316, 326, 327, 332, 337, 342, 359, 360, 366, 370, 373, 410, 428, 456, 460, 477, 487, 494, 501, 517, 537, 539, 545, 553, 565, 570, 578, 589], "ζ = 1/2*": [34, 47, 65, 77, 80, 84, 89, 91, 94, 97, 97, 101, 106, 114, 117, 119, 124, 129, 131, 134, 136, 147, 149, 152, 157, 160, 166, 168, 190, 196, 211, 216, 260, 263, 285, 293, 295, 295, 307, 311, 327, 330, 337, 344, 354, 361, 366, 368, 393, 397, 433, 439, 477, 482, 486, 496, 500, 515, 523, 546, 556, 556, 559, 572, 584, 589], "ζ = 1": [55, 61, 76, 77, 77, 79, 87, 88, 92, 92, 99, 105, 110, 110, 114, 119, 122, 130, 130, 139, 141, 142, 150, 153, 156, 161, 168, 174, 185, 187, 200, 245, 247, 252, 273, 289, 293, 296, 322, 323, 327, 330, 340, 340, 350, 365, 365, 371, 377, 404, 435, 438, 466, 480, 482, 490, 503, 530, 538, 540, 541, 563, 566, 569, 582, 592]}, "(0, ζ, 0)": {"ζ = 0": [0, 0, 0, 81, 82, 83, 84, 87, 89, 95, 99, 105, 109, 115, 115, 125, 127, 132, 133, 140, 141, 148, 148, 150, 157, 167, 181, 185, 189, 195, 204, 232, 251, 256, 273, 281, 294, 294, 316, 324, 330, 337, 338, 340, 358, 360, 366, 373, 386, 406, 428, 438, 460, 475, 484, 496, 506, 521, 531, 539, 545, 553, 565, 578, 578, 589], "ζ = 1/2*": [34, 42, 69, 70, 81, 83, 87, 88, 91, 97, 97, 99, 107, 110, 120, 121, 123, 132, 133, 138, 140, 145, 149, 150, 160, 166, 175, 180, 186, 195, 198, 241, 248, 254, 272, 287, 292, 298, 314, 315, 332, 338, 339, 341, 354, 363, 365, 374, 382, 405, 429, 439, 462, 481, 483, 493, 505, 527, 530, 539, 542, 550, 566, 581, 581, 591], "ζ = 1": [55, 61, 76, 77, 77, 79, 87, 88, 92, 92, 99, 105, 110, 110, 114, 119, 122, 130, 130, 139, 141, 142, 150, 153, 156, 161, 168, 174, 185, 187, 200, 245, 247, 252, 273, 289, 293, 296, 322, 323, 327, 330, 340, 340, 350, 365, 365, 371, 377, 404, 435, 438, 466, 480, 482, 490, 503, 530, 538, 540, 541, 563, 566, 569, 582, 592]}, "(0, 0, ζ)": {"ζ = 0": [0, 0, 0, 82, 82, 82, 86, 87, 89, 95, 99, 107, 110, 115, 115, 124, 127, 128, 132, 133, 143, 148, 150, 156, 157, 168, 174, 181, 185, 195, 204, 232, 251, 261, 273, 281, 294, 294, 316, 327, 330, 332, 337, 341, 360, 360, 366, 370, 373, 413, 428, 449, 460, 477, 494, 496, 501, 512, 537, 539, 545, 553, 565, 568, 578, 589], "ζ = 1/4*": [29, 35, 55, 80, 81, 82, 83, 87, 88, 95, 101, 104, 109, 110, 111, 115, 127, 131, 131, 140, 144, 147, 148, 151, 156, 165, 167, 180, 195, 198, 203, 225, 255, 261, 276, 284, 293, 296, 309, 316, 321, 336, 344, 347, 357, 360, 362, 369, 387, 407, 428, 445, 466, 484, 489, 494, 506, 514, 534, 537, 546, 552, 567, 570, 580, 589], "ζ = 1/2": [57, 57, 66, 66, 80, 80, 86, 86, 98, 98, 102, 102, 107, 107, 112, 112, 121, 121, 130, 130, 146, 146, 155, 155, 161, 161, 169, 169, 199, 199, 212, 212, 261, 261, 287, 287, 289, 289, 306, 306, 327, 327, 352, 352, 356, 356, 364, 364, 397, 397, 436, 436, 478, 478, 491, 491, 515, 515, 533, 533, 549, 549, 570, 570, 585, 585]}}, "density_of_states": {"bin_width_cm-1": 40, "percent_of_modes": [1, 6, 17, 15, 7, 3, 4, 7, 9, 5, 3, 3, 7, 6, 6]}, "mean_frequency_cm-1": 276, "mean_frequency_by_element_cm-1": {"Ba": 110, "Cu": 200, "Pt": 189, "O": 386}, "debye_temperature_of_the_mean_frequency_K": 529, "widest_gap_cm-1": 0, "zero_point_energy_meV_per_atom": 51.3, "vibrational_free_energy_meV_per_atom": {"50 K": 51, "100 K": 48, "200 K": 35, "298 K": 13, "600 K": -94, "1000 K": -294}, "vibrational_entropy_J_per_K_mol_atoms": {"50 K": 2.4, "100 K": 7.9, "200 K": 17.8, "298 K": 25.6, "600 K": 41.4, "1000 K": 53.7}, "isochoric_heat_capacity_J_per_K_mol_atoms": {"50 K": 5.1, "100 K": 10.9, "200 K": 17.7, "298 K": 20.9, "600 K": 23.8, "1000 K": 24.5}, "isochoric_specific_heat_at_298_K_J_per_g_K": 0.3, "mean_on_site_force_constant_N_per_m": {"Ba": 112, "Cu": 186, "Pt": 622, "O": 157}, "rms_displacement_along_one_axis_at_298_K_Å": {"Ba": 0.082, "Cu": 0.079, "Pt": 0.06, "O": 0.088}, "rms_displacement_along_one_axis_at_0_K_Å": {"Ba": 0.036, "Cu": 0.041, "Pt": 0.026, "O": 0.058}, "rms_displacement_by_axis_at_298_K_Å": {"Ba": {"a": 0.082, "b": 0.084, "c": 0.079}, "Cu": {"a": 0.073, "b": 0.09, "c": 0.072}, "Pt": {"a": 0.059, "b": 0.063, "c": 0.058}, "O": {"a": 0.086, "b": 0.094, "c": 0.084}}}, "ground_state": {"method": "r²SCAN", "program": "dft", "energy_above_hull_meV_per_atom": 0, "magnetic_order": "antiferromagnetic"}, "notes_on_the_results": {"notes": ["The optical frequencies at Γ are without the shift of the longitudinal modes, which takes none above the highest.", "The zone's boundary is listed only where a wave doubles the cell. The softest mode there has 65% of its kinetic energy on Ba and 16% on Pt. Ba moves furthest.", "The spectrum has no gap wider than 6 cm⁻¹.", "The forces are those of its calculated antiferromagnetic order at 0 K.", "The remaining notes are on the crystal's structure and ground state.", "Without a U, the gap in r²SCAN of a compound with moments on an open d shell can be several times too narrow."]}, "run_times": {"this_property": ["r²SCAN single point, 161 runs (spin-polarised): from 28 s (22 atoms, 96 k-points) to 2.2 min (44 atoms, 48 k-points) on 16 vCPUs, summing to 3.2 h.", "PBEsol+U single point, 4 runs (22 atoms, spin-polarised): from 15 s (16 k-points, light settings) to 34 s (30 k-points) on 4 vCPUs (AMD EPYC), summing to 96 s.", "PBEsol+U single point (22 atoms, 128 k-points, spin-polarised): 37 s on 16 vCPUs (AMD EPYC).", "PBEsol+U search for the lowest filling of the orbitals, 2 runs (22 atoms, spin-polarised, light settings): 20 s (12 k-points) and 22 s (8 k-points) on 4 vCPUs (AMD EPYC).", "PBEsol+U relaxation (22 atoms, 54 k-points, spin-polarised, 6 steps): 39 s on 16 vCPUs (AMD EPYC).", "PBEsol+U single point with band energies, 2 runs (22 atoms, 128 k-points, spin-polarised): 40 s (bands at 21 k-points) and 73 s (bands at 129 k-points) on 16 vCPUs (AMD EPYC).", "PBEsol+U DFPT permittivity and Born charges with their ground state (22 atoms, 75 k-points, further k-points of its own for the field's response, spin-polarised): 1.7 min on 16 vCPUs (AMD EPYC).", "phonopy, phonon spectrum and thermal properties from given force constants (22 atoms): 6 s on 4 vCPUs (AMD EPYC).", "phonopy, phonon density of states from given force constants (22 atoms): 3 s on 4 vCPUs (AMD EPYC).", "phonopy, phonon dispersion from given force constants (22 atoms): 2 s on 4 vCPUs (AMD EPYC).", "Together these used 53 vCPU-hours."]}}